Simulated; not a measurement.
{"property": "local vibrational modes of a defect", "host": "Hf₀.₅Zr₀.₅O₂ in hafnia's polar orthorhombic form, with Hf and Zr in alternate (001) planes", "formula": "HfZrO4", "defect": "C on a site of O paired with La on a site of Zr", "symbol": "C_O–La_Zr", "charge": "+1", "space_group_of_the_host": "Pc", "series": ["Local modes of C on a site of O paired with another defect, in Hf₀.₅Zr₀.₅O₂ in hafnia's polar orthorhombic form, with Hf and Zr in alternate (001) planes", "Local modes of C_O–La_Zr in Hf₀.₅Zr₀.₅O₂ in hafnia's polar orthorhombic form, with Hf and Zr in alternate (001) planes, by charge", "Local modes of C_O–La_Zr(+1) across hosts"], "method": "Every value is calculated by DFT, and not measured, in the plane-wave PAW program VASP 6.6.1, and is in the meta-GGA r²SCAN unless it's under another method's name. The cell has 96 sites, on the lattice of r²SCAN in our DFT code, with one mean-value k-point, a cutoff of 500 eV and the PAW files C_GW_new, Hf_sv_GW, La_GW, O_GW_new and Zr_sv_GW. Its charge has a uniform background, and its forces no correction for that. Each run began with a rough one in PBEsol, from neutral atoms, whose mismatch in charge can set off a BRMIX warning there. The form and spin that it starts from were the lowest at this charge in HSE06, in a search of many sites, shapes and spins in our DFT code, on an earlier build, in which this charge is stable for some Fermi levels. That leaves out states whose carrier spreads into the host's bands. Such a search misses a lower form in about 4% of cases. r²SCAN relaxed that start, and moved the light atom (C#1) by ±0.02 Å along three axes. The other force constants began as the perfect supercell's in r²SCAN, with guessed springs for new bonds. Those that a local mode needs were then calculated, by further moves along it, until at least 95% of it lay along calculated moves. That analysis is by our own code. To compare methods, the screened hybrid HSE06 and the GGAs PBEsol and RPBE were each set to relax the defect in that cell, and to move it there along the highest of those modes, up to three (only the highest of a degenerate set), allowing for a small change in their shape. All keep that one lattice. Each method's own would change its values. There is no dispersion term, spin–orbit coupling, temperature or zero-point expansion of the lattice.", "lab_check": "For modes of heavier atoms, r²SCAN passed a check against 45 measured lines in semiconductors, with none in an oxide. It found no mode for one. Its harmonic values of the rest were 2.0% off on average and 9% at worst, and its changes between defects in one host were 8% off, with the right sign in 269 of the 270 that were over 3%. HSE06 was about 2% off, and PBEsol and RPBE 3 to 4% too low. Over both H and heavier atoms, 45 isotope shifts were 4.6% off. Most of the measured lines were read in abstracts, reviews and tables, and no mode in a gap of the host's bands was among them.", "known_error": "In 95 defects in oxides, nitrides and other crystals with wide gaps, a cell of about twice this size changed local modes by 0.5% on average and 2.6% at most, but for one that relaxed otherwise. A 2×2×2 k-mesh changed those of about 120 defects by 0.2% on average and 3% at most. Harder PAW files at 950 eV changed 115 defects' modes by 0.5% on average and 7% at most. Moving every atom changed three defects' by at most 0.2%. A mode near a band's edge can count as local in one cell and not in another, and one can be missed if it's weakly localised, above all in a gap, or if it lies mostly on a displaced neighbour. Under 1,000 cm⁻¹ HSE06's values, which come from its forces, are now and then rough. ", "definitions": "A local mode here lies outside the perfect crystal's phonon bands (over 1% above their top, or in a gap and 2.5% clear of them), and has at least 30% of its kinetic energy on the light atoms and their neighbours. The defect's other atoms may have modes of their own, which are given apart, and only where they were calculated and lie over 2% above the bands. The point group is that of the atoms within about 3 Å of the defect, to 0.05 Å. Modes that it makes degenerate are given as one, at their mean, since the cell's shape and its k-points can split them, and can lower the point group too. Wavenumbers are harmonic unless they're called anharmonic, and are for each element's commonest isotope. Whether a mode shows in infrared absorption or Raman scattering isn't calculated. A light atom's force constants and own wavenumbers are with every other atom held, along its three principal axes, and aren't lines of a spectrum. Its quartiles are those of the wavenumbers among which its kinetic energy along that axis is shared once all atoms move. Inside the host's bands these are rough, since they rest mostly on the perfect crystal's force constants, and are no sharp lines. A small v is a vacancy.", "notes": ["In the search r²SCAN preferred a somewhat different structure, so in r²SCAN this one may be metastable."], "structure_in_r²SCAN": {"shape": "One C lies 0.97 Å from a 4-fold site of O, with 2 O at 1.50 to 1.51 Å, 2 Hf at 2.13 to 2.36 Å, 1 Zr at 2.48 Å and 1 La at 2.76 Å. One La lies on a 7-fold site of Zr, with 7 O at 2.28 to 2.77 Å and 1 C at 2.76 Å. Those two atoms are 2.76 Å apart. Of the host's other atoms, these have drawn together: Hf–O from 3.28 to 2.45 Å.", "point_group": "C1", "atoms_Å": {"C#1": "0.000 0.000 0.000", "O#2": "0.468 1.420 0.021", "O#3": "0.015 -0.501 1.429", "Hf#4": "-1.708 0.975 0.830", "Hf#5": "1.579 -1.676 0.520", "Zr#6": "1.220 0.764 -2.023", "La#7": "-1.411 -1.607 -1.751"}, "largest_force_left_eV/Å": 0.007}, "electrons_in_r²SCAN": {"net_spin_μB": 0, "least_gap_within_one_spin_at_the_k_point_eV": 2.85, "energies_of_other_net_spins_above_it_unrelaxed_eV": {"2 μB": 2.8}}, "top_of_the_host's_phonon_bands_in_r²SCAN": "784 cm⁻¹, from the force constants of a perfect cell of 144 sites. Those lack the long-range field of the longest longitudinal optical waves, which may lie higher, or in a gap. Without that field a gap among the optical bands can also close, and a mode in it then isn't listed.", "local_modes": [{"r²SCAN_wavenumber_cm⁻¹": 871, "degeneracy": 1, "lies": "11% above the host's phonon bands", "shares_of_its_kinetic_energy": {"C#1": 0.67, "O#2": 0.15, "O#3": 0.14}, "moves_for_a_longest_of_1": {"C#1": "0.10 -0.58 -0.81", "O#2": "0.16 0.35 0.15", "O#3": "0.08 0.03 0.40"}, "changes_of_bonds_with_those_moves": {"C#1–O#2": 0.92, "C#1–O#3": 0.93, "C#1–Hf#4": 0.67, "C#1–Hf#5": -0.31, "C#1–Zr#6": -0.54, "C#1–La#7": -0.81}, "isotopes_in_r²SCAN": [{"change": "¹³C in place of ¹²C at C#1", "wavenumber_cm⁻¹": 849, "shift_cm⁻¹": -22.1}], "by_method_cm⁻¹": {"r²SCAN": 871, "HSE06": 911, "PBEsol": 871, "RPBE": 852}, "methods'_range_as_%_of_their_mean": 6.8}], "light_atoms_in_r²SCAN": [{"atom": "C#1", "neighbours_Å": {"O#2": 1.496, "O#3": 1.514, "Hf#4": 2.135, "Hf#5": 2.36, "Zr#6": 2.483, "La#7": 2.764}, "principal_axes": [{"axis": "-0.54 0.50 0.67", "force_constant_eV/Å²": 27.0, "own_wavenumber_cm⁻¹": 782, "quartiles_cm⁻¹": [760, 870, 870]}, {"axis": "0.84 0.28 0.47", "force_constant_eV/Å²": 19.5, "own_wavenumber_cm⁻¹": 665, "quartiles_cm⁻¹": [430, 760, 770]}, {"axis": "-0.05 -0.82 0.57", "force_constant_eV/Å²": 11.8, "own_wavenumber_cm⁻¹": 517, "quartiles_cm⁻¹": [220, 600, 640]}]}], "bonds_by_method_Å": {"mean from C#1 to O#2 and O#3": {"r²SCAN": 1.505, "HSE06": 1.484, "PBEsol": 1.491, "RPBE": 1.512}}, "host_crystal": {"primitive_cell_Å": ["0.0000 5.0511 0.0000", "-0.0077 0.0000 5.0781", "5.2654 0.0000 -0.0080"], "supercell_matrices": {"96 sites": [[0, 0, 2], [1, 2, 0], [-2, 0, 1]]}}, "run_times": ["r²SCAN relaxation, force constants and local modes, in VASP, in the small cell (96 atoms): 4,355 s on 16 vCPUs (AMD EPYC).", "another method's or cell's relaxation and displacements, in VASP, with no result as it passed its time limit: 43,204 s on 32 vCPUs (AMD EPYC).", "HSE06 relaxation and displacements, in VASP, in the small cell (96 atoms): 9,508 s on 60 vCPUs (AMD EPYC).", "PBEsol relaxation and displacements, in VASP, in the small cell (96 atoms): 1,859 s on 16 vCPUs (Intel Xeon).", "RPBE relaxation and displacements, in VASP, in the small cell (96 atoms): 1,628 s on 16 vCPUs (Intel Xeon).", "r²SCAN single point at another spin, in VASP, in the small cell (96 atoms): 528 s on 16 vCPUs (AMD EPYC)."]}